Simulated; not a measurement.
{"formula": "SrNi2S4", "space_group": "P2_1/m", "property": "orbital make-up of the electronic states", "method": {"name": "r²SCAN, with Löwdin's projections of the states", "program": "our DFT code", "known_error": "In our tests on 61 crystals, our DFT code and VASP agreed within 0.05 eV on a centre and 1 point on a share nine times in ten, but another choice of orbitals often changes a share by 10 to 60% of itself, and typically moves a centre by 0.1 eV, or by 0.3 for an early metal's d and 0.7 for a metal's p."}, "notes": ["Our DFT code projects the states on free atoms' orbitals, made orthogonal by Löwdin's method, and our own script averages over energy, so counts and shares are approximate.", "A shell's centre is the mean energy of the middle 80% of its filled states, over all its element's atoms, and its marks are the means around their 10% and 90% points. Its count includes its share of the bonds, so a formally empty shell has one too.", "Energies are from the valence-band top, and states are counted down to −12 eV, or −17 for S 3p. A shell may have gaps between its marks, so its centre is a mean and needn't be a level. Weight in a distant band can pull a mark far out, and the centre too.", "The shares of the highest filled and the lowest empty state are means over any states that are degenerate with them. Those within 0.3 eV can differ, since a flatter band nearby can outweigh that state.", "The rest of the states lies in shells that aren't named, such as most elements' outer s, or in no orbital, as between the atoms. Most metals' empty p shells aren't projected on, so their neighbours' counts and shares take in part of that weight.", "The empty d shell of Sr is projected on for the shares, and not for the counts.", "The d shell of Sr is wide enough to take in part of the neighbours' states, so its weight in the filled states can be too high."], "values": {"filled_shells": {"Ni 3d": {"electrons_per_atom": 8.7, "centre_eV": -1.4, "lower_mark_eV": -4.0, "upper_mark_eV": -0.3}, "S 3p": {"electrons_per_atom": 4.7, "centre_eV": -3.61, "lower_mark_eV": -6.1, "upper_mark_eV": -0.9}}, "shares_within_0.3_eV_of_the_valence_band_top_percent": {"Ni 3d": 69, "S 3p": 24, "Sr 4d": 2, "the rest": 5}, "shares_within_0.3_eV_of_the_conduction_band_bottom_percent": {"Ni 3d": 46, "S 3p": 36, "Sr 4d": 4, "the rest": 14}, "shares_of_the_highest_filled_state_percent": {"Ni 3d": 56, "S 3p": 39, "Sr 4d": 2, "the rest": 4}, "shares_of_the_lowest_empty_state_percent": {"Ni 3d": 47, "S 3p": 36, "Sr 4d": 4, "the rest": 13}}, "structure": {"cell": {"a": 6.291, "b": 6.437, "c": 6.968, "beta": 107.98}, "sites": [["Sr", "2e", 0.2984, 0.25, 0.5007], ["Ni", "2a", 0, 0, 0], ["Ni", "2e", 0.5159, 0.25, 0.0066], ["S", "2e", 0.0369, 0.25, 0.7966], ["S", "2e", 0.8018, 0.25, 0.5048], ["S", "4f", 0.3636, 0.0065, 0.1384]], "relaxed_in": "r²SCAN", "starting_structure": "a guess, made by putting other elements into a known structure and scaling its cell"}, "ground_state": {"method": "r²SCAN", "program": "our DFT code", "energy_above_hull_meV_per_atom": 86, "magnetic_order": "none"}, "notes_on_the_results": {"notes": ["The remaining notes are on the crystal's structure and ground state.", "At its size, the gap in r²SCAN is typically 20 to 40% too narrow, by our tests, and can be under half the real one."]}, "run_times": {"this_property": ["Our DFT code, r²SCAN single point with density of states, 2 runs (14 atoms, 5×5×5 k-mesh, 810-point k-mesh for the density of states): 37 s each on 16 vCPUs (AMD EPYC).", "Of these, the runs added for the analysis of the shells (methods run: r²SCAN) used 9.9 vCPU-minutes.", "Of these, the runs added for the analysis of the band edges (methods run: r²SCAN) used 9.9 vCPU-minutes.", "A calculation may also rest on runs that weren't added for it."]}}